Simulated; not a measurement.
{"property": "nucleation of a metal on a surface: a small cluster, flat against heaped", "metal": "Au", "atoms": 5, "substrate": "hydroxylated α-Al₂O₃(0001), with 15.3 bridging OH per nm²", "series": ["Au clusters on hydroxylated α-Al₂O₃(0001), with 15.3 bridging OH per nm², by the number of atoms", "Clusters of 5 atoms on hydroxylated α-Al₂O₃(0001), with 15.3 bridging OH per nm², by the metal", "Clusters of 5 Au atoms, by the substrate"], "slab": "The slab was cut from the bulk crystal, with 4 Al–O₃–Al layers, of which the lowest is held. Each outer Al was replaced by three H. Its back is bare and relaxed. Its cell has 154 atoms.", "method": "Plane-wave PAW DFT, with a dipole correction, a 2×2 k-mesh and 0.03 eV of Gaussian smearing, from which the energies are extrapolated to none. r²SCAN+rVV10 (cutoff 570 eV) chose the structures. PBEsol (510 eV) and rev-vdW-DF2 (510 eV) relaxed those again wherever they give a value, with no wider search. All are on r²SCAN+rVV10's lattice. In the DFT code each final energy had a search for lower electronic states with collinear spins, which doesn't try every magnetic order. There is no spin–orbit, zero-point or thermal term, and no vibrations were calculated. The free atom is in each method's lowest state, which needn't be the real atom's.", "search": "The learned potentials PET-MAD-S v1.6.0 and PET-OMat-S v1.0.0 (with D3) and a third one relaxed 530 random, grown and altered starts, and any that split or came within 4.3 Å of its periodic image was dropped. r²SCAN+rVV10 at 450 eV on a 1×1 k-mesh shifted off Γ began to relax 23 of their low structures, and went on with 8, of which 3 had the full settings. A potential also chose some of the relaxations' steps, but every structure here ends on DFT's own forces (at most 0.06 eV/Å, or 0.08 in the other relaxed methods).", "definitions": "A cluster is heaped if an atom sits on top of others, or stands over 1.2 Å above one and clearly further from the slab, so an upright one counts. Any other is called flat, and can be tilted, puckered or even three-dimensional. Either may be a saddle. One under which a bond of the slab has parted counts apart, as reacted. Reactions, alloying and defects weren't searched for. But for their difference, the energies are of the lower of flat and heaped, and a positive binding is a gain.", "known_errors": "This method missed our own marks against measurements. In r²SCAN+rVV10, dimers' binding on metals had a median error of 47% (0.09 eV; always guessing the measured median gives 34%), too strong in 6 of 14, with the right sign in 10 of 11 changes over 0.1 eV. Lone atoms' binding, nearly all on metals, had a median error of 26% (0.53 eV; always guessing the measured median gives 15%), too strong in 21 of 26, with the right sign in 48 of 62 changes over 0.1 eV. Whether the flat cluster of six is the lower gave the observed wetting in 50 of 59 pairs, and wrongly said 'wets' in 9 and 'does not wet' in 0, while guessing that metals alone are wetted gets 50. No nitride, silica or passivated face was among these. A search of twice the effort from another seed, on 25 random pairs of this sort, ended over 0.1 eV lower for 8 of 129 structures and as much higher for 1 (by at most 1.2 eV, or 11% of that one's binding against free atoms). It found 6 forms that the first hadn't, and missed 3. With a denser mesh (and a metal one layer thicker) or a wider sheet, the binding per atom of 12 clusters of four against free atoms moved by at most 0.09 eV (2%). Heaped less flat moved by at most 0.11 eV (10% of its mean size), but for one case whose new search missed the lowest heap, by 2.0 eV.", "doubts": ["Some of these results are doubtful; see the notes after them."], "note": "Its flat form's atoms differ in height by 1.1 Å, so that form isn't a level layer.", "energies_eV": {"heaped less flat, for the whole cluster (positive if flat is lower)": {"r²SCAN+rVV10": -0.47, "PBEsol": -0.56, "rev-vdW-DF2": -0.52}, "binding per atom, against lone adatoms": {"r²SCAN+rVV10": 1.26, "PBEsol": 1.42, "rev-vdW-DF2": 1.24}, "binding of the last atom, against a lone adatom": {"r²SCAN+rVV10": 1.08, "PBEsol": 1.25, "rev-vdW-DF2": 1.02}, "energy per atom over the bulk metal": {"r²SCAN+rVV10": 1.54, "PBEsol": 1.47, "rev-vdW-DF2": 1.32}, "binding per atom, against free atoms": {"r²SCAN+rVV10": 2.28, "PBEsol": 2.27, "rev-vdW-DF2": 2.06}, "binding against two clusters, of 3 and 2 atoms": {"r²SCAN+rVV10": 1.23, "PBEsol": 1.33, "rev-vdW-DF2": 1.05}}, "agreement_on_the_sign": {"heaped less flat, for the whole cluster (positive if flat is lower)": "all 3 methods agree", "binding per atom, against lone adatoms": "all 3 methods agree"}, "structures_in_r²SCAN+rVV10": {"surface_cell_ang": [[12.58, 0.0], [-6.29, 10.89]], "flat": {"shape": "planar", "raised_atoms": 0, "distances_between_neighbours_ang": [2.6, 2.62, 2.64, 2.64, 2.66, 2.71, 2.74], "each_atom's_nearest_in_the_slab_ang": ["H 2.49, H 2.59, H 2.75", "H 2.76, H 2.81, H 3.12", "H 2.87, O 3.11", "O 2.25", "H 2.85, H 2.96"], "heights_over_the_clean_slab's_highest_atom_but_H_ang": [3.12, 3.2, 2.9, 2.06, 3.17], "largest_move_of_a_slab_atom_but_H_ang": 0.16, "bader_charge_e": -0.06, "atoms'_Hirshfeld_moments_muB": [0.3, 0.1, 0.2, 0.1, 0.2], "moment_of_the_cell_muB": 1.0, "highest_filled_and_lowest_empty_level_on_the_mesh_from_the_vacuum_eV": [-5.57, -4.95], "binding_within_the_cluster_lifted_off_and_frozen_eV": 9.32, "binding_of_that_frozen_cluster_to_the_slab_eV": 1.63, "distance_to_its_periodic_image_ang": 7.7, "atoms_from_its_middle_ang": ["Au -1.89 -0.28 0.23", "Au -0.68 -2.62 0.31", "Au -0.37 1.90 0.01", "Au 2.10 1.49 -0.83", "Au 0.85 -0.50 0.28"], "nearest_slab_atoms_ang": ["O 2.95 2.01 -2.85", "H -2.08 0.79 -2.01", "H -0.91 -1.14 -2.01", "H 1.47 3.76 -2.03", "H 2.44 -0.87 -2.04", "H -3.18 -1.24 -2.00", "H 0.52 0.65 -2.94", "O 0.38 1.61 -2.99", "H -1.21 -4.02 -2.07", "H 3.83 2.45 -2.85", "O 2.19 -0.62 -2.94", "H 1.38 -2.84 -2.02"]}, "heaped": {"shape": "planar", "raised_atoms": 3, "distances_between_neighbours_ang": [2.59, 2.6, 2.62, 2.63, 2.63, 2.64], "each_atom's_nearest_in_the_slab_ang": ["H 2.96, H 3.32", "H 4.47", "O 2.19, H 2.42", "O 2.18", "H 4.36"], "heights_over_the_clean_slab's_highest_atom_but_H_ang": [3.75, 4.68, 2.14, 2.13, 4.67], "largest_move_of_a_slab_atom_but_H_ang": 0.08, "bader_charge_e": -0.23, "atoms'_Hirshfeld_moments_muB": [0.1, 0.4, 0.1, 0.1, 0.3], "moment_of_the_cell_muB": 1.0, "highest_filled_and_lowest_empty_level_on_the_mesh_from_the_vacuum_eV": [-4.36, -3.74], "binding_within_the_cluster_lifted_off_and_frozen_eV": 8.9, "binding_of_that_frozen_cluster_to_the_slab_eV": 2.51, "distance_to_its_periodic_image_ang": 8.1, "atoms_from_its_middle_ang": ["Au 0.00 -0.02 0.27", "Au 2.25 -0.99 1.21", "Au 2.01 -0.51 -1.34", "Au -1.90 0.85 -1.34", "Au -2.37 0.67 1.19"], "nearest_slab_atoms_ang": ["O -2.03 1.16 -3.50", "O 2.47 -0.41 -3.47", "H -0.03 -0.67 -2.62", "H -1.28 1.79 -3.59", "H 0.89 1.37 -2.60", "H 3.23 0.22 -3.52", "H -3.43 2.91 -2.61", "H -4.50 0.93 -2.60", "H -2.46 -1.76 -2.63", "H 2.00 -3.31 -2.62", "O -0.14 -0.87 -3.56", "H 4.50 -2.23 -2.61", "O 0.75 1.58 -3.54", "O -2.81 -1.51 -3.49", "Al -1.68 -0.43 -4.41", "O 1.68 -3.07 -3.49"]}}, "lone_adatom": {"binding_against_the_free_atom_eV": {"r²SCAN+rVV10": 1.02, "PBEsol": 0.85, "rev-vdW-DF2": 0.82}, "in_r²SCAN+rVV10": {"each_atom's_nearest_in_the_slab_ang": ["O 2.23, H 2.52, H 2.55"], "heights_over_the_clean_slab's_highest_atom_but_H_ang": [2.18], "largest_move_of_a_slab_atom_but_H_ang": 0.08, "bader_charge_e": -0.14, "atoms'_Hirshfeld_moments_muB": [0.8], "moment_of_the_cell_muB": 1.0, "highest_filled_and_lowest_empty_level_on_the_mesh_from_the_vacuum_eV": [-5.05, -3.47]}}, "free_atom's_unpaired_electrons": {"r²SCAN+rVV10": 1.0, "PBEsol": 1.0, "rev-vdW-DF2": 1.0, "HSE06+D3(BJ)": 1.0}, "bulk_metal_cohesive_energy_eV": {"r²SCAN+rVV10": 3.82, "PBEsol": 3.73, "rev-vdW-DF2": 3.37}, "clean_slab_in_r²SCAN+rVV10": {"band_edges_from_the_vacuum_on_a_3x3_mesh_through_Gamma_eV": [-5.57, -0.57]}, "other_runs": "Those of the lone adatom, the clean slab and the other references are in this pair's record of two atoms, and each smaller cluster's in its own.", "notes_on_the_results": {"doubts": ["With 5 Au a learned potential gave a lower structure that came too near its periodic image, such as an endless chain, so a larger cell may hold a lower and longer shape."]}, "run_times": ["relaxations with a learned potential, and not DFT, 5 runs (159 atoms): 1 to 18 s each on one shared H100.", "search for a cluster's structures on the learned potential PET-MAD-S v1.6.0 (159 atoms): 653 s on 8 vCPUs (Intel Xeon).", "search for a cluster's structures on the learned potential PET-OMat-S v1.0.0 (159 atoms): 1,241 s on 8 vCPUs (Intel Xeon).", "r²SCAN+rVV10 points of a first look at a cluster, in the DFT code, 6 runs (159 atoms): 165 to 341 s each on 8 vCPUs (AMD EPYC 9755, Intel Xeon).", "r²SCAN+rVV10 points of a first look at a cluster (first steps chosen on PET-OMat-S v1.0.0, corrected to them), in the DFT code, 10 runs (159 atoms): 172 to 295 s each on 8 vCPUs (AMD EPYC 9755, Intel Xeon).", "r²SCAN+rVV10 points of a first look at a cluster (first steps chosen on PET-MAD-S v1.6.0, corrected to them), in the DFT code, 7 runs (159 atoms): 136 to 303 s each on 8 vCPUs (AMD EPYC, AMD EPYC 9755, Intel Xeon).", "r²SCAN+rVV10 points that relax a cluster, in the DFT code, 5 runs (159 atoms): 51 to 285 s each on 8 vCPUs (AMD EPYC, AMD EPYC 9755, Intel Xeon).", "r²SCAN+rVV10 points that relax a cluster (first steps chosen on PET-MAD-S v1.6.0, corrected to them), in the DFT code (159 atoms): 727 s on 8 vCPUs (Intel Xeon).", "r²SCAN+rVV10 points that relax a cluster (first steps chosen on PET-OMat-S v1.0.0, corrected to them), in the DFT code, 2 runs (159 atoms): 402 to 619 s each on 8 vCPUs (Intel Xeon).", "r²SCAN+rVV10 points that relax a cluster, with the search for lower states (first steps chosen on PET-OMat-S v1.0.0, corrected to them), in the DFT code (159 atoms): 1,319 s on 16 vCPUs (Intel Xeon).", "r²SCAN+rVV10 points that relax a cluster, with the search for lower states, in the DFT code, 2 runs (159 atoms): 700 to 781 s each on 16 vCPUs (Intel Xeon 6975P-C).", "PBEsol points that relax a cluster, with the search for lower states (first steps chosen on PET-OMat-S v1.0.0, corrected to them), in the DFT code (159 atoms): 521 s on 16 vCPUs (Intel Xeon 6975P-C).", "rev-vdW-DF2 points that relax a cluster, with the search for lower states (first steps chosen on PET-OMat-S v1.0.0, corrected to them), in the DFT code (159 atoms): 2,571 s on 16 vCPUs (Intel Xeon Platinum 8488C).", "r²SCAN+rVV10 single points of a cluster lifted off its slab, with the search for lower states, in the DFT code, 2 runs (5 atoms): 206 to 288 s each on 8 vCPUs (Intel Xeon).", "PBEsol points that relax a cluster, with the search for lower states, in the DFT code (159 atoms): 401 s on 16 vCPUs (Intel Xeon 6975P-C).", "rev-vdW-DF2 points that relax a cluster, with the search for lower states, in the DFT code (159 atoms): 402 s on 16 vCPUs (Intel Xeon 6975P-C)."]}